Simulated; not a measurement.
{"formula": "Zr3Mn2Cu", "space_group": "P4/mmm", "property": "magnetocrystalline anisotropy and orbital moments", "method": {"name": "r²SCAN with spin–orbit coupling, in the projected form, by second variation, summed by tetrahedra", "program": "dft", "known_error": "On 20 ferromagnetic metals in our tests, given their measured structures and orders, it had the measured easy direction for 16 and the anisotropy constant within a factor of two for 10, but another order can reverse its sign. r²SCAN has no unique form for spins that can tilt. On 60 random magnets with small cells, in the DFT code but with smearing, older PAW data and coarser k-meshes, the spin–orbit part in its multicollinear form, which we trust less, differed from the projected form's by a median of 21%, and had the other sign for 6. In the projected form, second variation came within 10% of self-consistent runs for 56 of the 58 of those that had both."}, "notes": ["The anisotropy field is 2K/M, the magnetic hardness is √(K/μ₀M²), and the bound on the energy product is for a coercivity as large as that field.", "The anisotropy is for 0 K, and includes the dipolar energy. We haven't tested the orbital moments against measurements.", "An element's sites are numbered as they come in the structure.", "The remaining notes are on the crystal's structure and ground state.", "r²SCAN can give a metal moments that are too large, or that the real one lacks, and can choose the wrong order.", "r²SCAN's large moments on Mn made several metals' volumes over 5% too large in our tests."], "structure": {"cell": {"a": 3.176, "c": 11.011}, "sites": [["Zr", "1a", 0, 0, 0], ["Zr", "2g", 0, 0, 0.3434], ["Mn", "2h", 0.5, 0.5, 0.1751], ["Cu", "1d", 0.5, 0.5, 0.5]], "relaxed_in": "r²SCAN", "starting_structure": "a guess, made by putting other elements into a known structure and scaling its cell"}, "values": {"anisotropy_constant_MJ_per_m3": 0.47, "anisotropy_energy_meV_per_magnetic_atom": 0.16, "easy_axis": "c", "direction_is_clear_of_the_k_point_error": true, "anisotropy_field_T": 2.4, "magnetic_hardness_parameter": 1.54, "bound_on_the_energy_product_kJ_per_m3": 49, "spin_magnetisation_T": 0.5, "orbital_moments_μB": {"spins along c": {"Zr1": -0.033, "Zr2": -0.022, "Mn": -0.008, "Cu": 0.003}, "spins along a": {"Zr1": -0.02, "Zr2": -0.014, "Mn": -0.001, "Cu": 0.006}}}, "ground_state": {"method": "r²SCAN", "program": "dft", "energy_above_hull_meV_per_atom": 90, "magnetic_order": "ferrimagnetic"}, "notes_on_the_results": {"notes": ["Spin–orbit coupling is added to the collinear state by second variation. In r²SCAN the spin moments within atomic spheres are Zr1 −0.67, Zr2 −0.48, Mn 3.72, Cu −0.04 μB. The magnetic atoms are taken to be those of Mn.", "The easy axis is c. Spins at right angles to it, along a, cost 0.162 meV per magnetic atom more, so K = 0.47 MJ/m³, to within about 0.03 from the k-points and how they are summed.", "In meV per magnetic atom, the energy along a less that along c is made of +0.244 from spin–orbit coupling in second variation with smearing, +0.002 from removing the smearing and −0.084 from the dipolar fields between the atoms (without a sample's shape). Half the change in each element's spin–orbit energy is Zr +0.252, Mn −0.040, Cu +0.028. That splits what two elements cause together equally between them, and would add up to the first part if second order were exact.", "Orbital moments are means over a site's atoms, projected on orthogonalised (Löwdin) atomic orbitals, in second variation, and positive where parallel to the atom's spin.", "The dipolar part is summed over the spin density of the run without spin–orbit coupling. It leaves out each atom's field on itself, taking an atom to be all the points that lie nearest to it. With touching spheres as the atoms, it would be −0.085 meV per magnetic atom, in place of −0.084.", "In its projected form, r²SCAN sees the spin density only along the direction that is being tested, so a tilt of the spins away from that direction has no exchange field.", "The finest k-mesh has 3,456 points. The directions' energies are summed on it by tetrahedra, which have no smearing but converge more slowly with the k-mesh. The density, the spin and orbital moments and the elements' shares have a Gaussian smearing of 0.1 eV. The PAW data and the cutoff, of 528 eV, are the defaults of the DFT code."]}, "run_times": {"this_property": ["r²SCAN single point (6 atoms, 432 k-points, spin-polarised): 19 s on 4 vCPUs (Intel Xeon).", "NumPy and SciPy, dipolar sum over the spin density: 4 s on 4 vCPUs (Intel Xeon).", "r²SCAN single point with force-theorem magnetic anisotropy, continued from the converged state (6 atoms, 432 k-points, 3,456-point k-mesh for the non-self-consistent bands, spin-polarised): 2.4 min on 4 vCPUs (Intel Xeon).", "Together these used 11 vCPU-minutes."]}}